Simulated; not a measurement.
{"material": "P-42₁m BaS₃(001) on Pnna GeAsSe(001)", "family": "junctions of semiconductors and insulators", "design": {"substrate": "GeAsSe", "film": "BaS3", "fit": 1}, "method": "One abrupt interface between two stoichiometric slabs in vacuum, at 0 K, with the film strained to the substrate. Indices are on the axes of each space group's standard setting. Each crystal was relaxed beforehand in r²SCAN+rVV10 in VASP. The learned potential PET-MAD ranked its faces and endings, and with D3 chose the arrangement, and but for magnetic metals and some other magnets set the film's thinning and inner displacements and each slab's far face, which DFT holds as they are. r²SCAN+rVV10 in our DFT code (PAW, 480 eV, dipole correction) relaxed up to 6 Å on each side of the interface, and the same atoms of each slab alone, for up to three pairs of endings. The values are those of the pair with the highest work of separation less the cost of its two cuts, which is the potential's less what the bare slabs gain in DFT. Band edges are those of the unstrained bulk crystals in HSE06, plus any spin–orbit shift from r²SCAN in VASP, lined up by the atoms' potentials in each slab's middle, and followed to the interface along any field there.", "check_against_measurements": {"summary": "The valence offsets were compared with published measurements on 103 pairs, whatever face was measured, and the conduction offsets on 40, many of them derived from measured gaps. They were 0.91 and 0.93 eV off (root mean square). Half of the valence offsets were within 0.38 eV, but 19 missed by over 1 eV, and the worst by 3.9 eV. Sorted afterwards, those with a face that is said to be made neutral by a partly filled plane, or with a warning of a field, did no better than predicting no change, and those with a gap of over 6 eV were about 1.2 eV off. The work and the dipole are unchecked. About a fifth of the library was added after this comparison: most of its magnets, ordered alloys and semimetals, every crystal of over 24 atoms, and those with Pr, Nd or a noble gas.", "properties": {"valence offset": {"bar": "missed, with a mean error in a change of 0.92 eV, against a bar of 0.35 and 1.76 for predicting no change", "least_change_taken_as_resolved": "0.95 eV"}, "conduction offset": {"bar": "missed, with a mean error in a change of 0.70 eV, against a bar of 0.35 and 1.42 for predicting no change", "least_change_taken_as_resolved": "0.95 eV"}}}, "warnings": ["Nothing tests how far the two crystals would react in time, or whether this interface could be grown. Other faces, endings or oxygen contents can give very different values."], "caution": "Some of these results are doubtful; see the notes after them.", "substrate": {"formula": "GeAsSe", "space_group": "Pnna", "lattice_lengths_A": [5.091, 10.189, 11.843], "face": "(001)", "cells_in_the_ending": 1, "outer_planes_before_relaxing": "As₂Se₂, Ge₃ at 1.6 Å, Ge at 1.8 Å", "on_the_relaxed_bare_face": "each element's outermost atom lies at a depth of 0.0 Å for Se, 0.3 Å for As and 1.5 Å for Ge", "hse06_gap_eV": 2.28, "r2scan_rvv10_gap_without_spin_orbit_coupling_eV": 1.83, "spin_orbit_coupling_included": true, "bare_ionisation_energy_eV": 6.04, "bare_electron_affinity_eV": 3.76}, "film": {"formula": "BaS3", "space_group": "P-42_1m", "lattice_lengths_A": [6.869, 6.869, 4.164], "face": "(001)", "cells_in_the_ending": 1, "outer_planes_before_relaxing": "S₂, S at 1.1 Å, Ba₂ at 2.0 Å, S at 2.9 Å (the cut goes through a plane of S₄, and leaves it partly filled, with S₂)", "on_the_relaxed_bare_face": "each element's outermost atom lies at a depth of 0.0 Å for S and 1.6 Å for Ba", "note": "The lattice lengths are the unstrained crystal's, and the bare levels the strained film's.", "hse06_gap_eV": 2.45, "r2scan_rvv10_gap_without_spin_orbit_coupling_eV": 1.77, "spin_orbit_coupling_included": true, "bare_ionisation_energy_eV": 6.14, "bare_electron_affinity_eV": 3.69}, "fit": "2 cells of BaS₃(001) on 2 of GeAsSe(001), with [1-10] along [100], in 103.7 Å² and 176 atoms; the film is strained by +4.9% and +4.8% in the plane and −2.8% along its normal", "values": {"valence_offset_eV": -0.03, "conduction_offset_eV": 0.15, "work_of_separation_J_per_m2": 0.2, "shortest_distance_across_A": 3.19, "interface_dipole_eV": 0.07, "alignment": "between types I and II, as the two valence edges are nearly level"}, "standard_errors": {}, "definitions": {"valence_offset_eV": "The film's valence edge less the substrate's.", "conduction_offset_eV": "The film's conduction edge less the substrate's.", "work_of_separation_J_per_m2": "The energy to part the interface into two relaxed slabs, with the film still strained.", "shortest_distance_across_A": "The shortest distance between an atom of the substrate and one of the film.", "interface_dipole_eV": "How far joining raises the film's levels against the substrate's, from where a common vacuum level puts them."}, "search": ["the learned potential PET-MAD, with D3's dispersion, relaxed 32 placings, and has a work of separation of 0.17 J/m² for this one", "GeAsSe ends, before relaxing and in one cell of its face, in As₂Se₂, Ge₃ at 1.6 Å, Ge at 1.8 Å", "BaS₃ ends, before relaxing and in one cell of its face, in S₂, S at 1.1 Å, Ba₂ at 2.0 Å, S at 2.9 Å (the cut goes through a plane of S₄, and leaves it partly filled, with S₂)"], "other_endings": [], "bonding": "shortest distance across 3.19 Å (S–Se, the film's atom first); contacts within 1.17 times their covalent radii and 0.7 Å of both atoms' shortest: none", "structure": {"cell_A": [[10.182, 0.0, 0.0], [0.0, 10.189, 0.0], [0.0, 0.0, 57.6]], "symbols": "Se Se As As Ge Ge Ge Ge As As Se Se Se Se As As Ge Ge Ge Ge As As Se Se Se Se As As Ge Ge Ge Ge As As Se Se Se Se As As Ge Ge Ge Ge As As Se Se Se Se As As Ge Ge Ge Ge As As Se Se Se Se As As Ge Ge Ge Ge As As Se Se Se Se As As Ge Ge Ge Ge As As Se Se Se Se As As Ge Ge Ge Ge As As Se Se S S S Ba Ba S S S S S S Ba Ba S S S S S S Ba Ba S S S S S S Ba Ba S S S S S S Ba Ba S S S S S S Ba Ba S S S S S S Ba Ba S S S S S S Ba Ba S S S S S S Ba Ba S S S S S S Ba Ba S S S", "substrate_atoms": 96, "positions_from_the_learned_potential_A": [[4.74, 1.58, 7.08], [2.9, 8.61, 7.07], [0.4, 5.96, 7.35], [2.15, 4.23, 7.35], [3.82, 10.19, 8.56], [1.52, 7.64, 8.75], [1.03, 2.56, 8.75], [3.82, 5.1, 8.95], [0.41, 9.31, 10.16], [2.15, 0.88, 10.15], [4.72, 3.49, 10.43], [2.92, 6.7, 10.43], [0.36, 6.69, 13.05], [2.18, 3.5, 13.05], [4.69, 0.87, 13.29], [2.95, 9.32, 13.29], [1.27, 5.09, 14.54], [3.6, 2.55, 14.71], [4.04, 7.64, 14.71], [1.27, 0.0, 14.89], [4.69, 4.22, 16.14], [2.95, 5.97, 16.14], [0.36, 8.6, 16.38], [2.18, 1.59, 16.38], [4.73, 1.59, 18.97], [2.91, 8.6, 18.97], [0.4, 5.97, 19.21], [2.15, 4.22, 19.21], [3.82, 0.0, 20.46], [1.5, 7.64, 20.64], [1.05, 2.55, 20.64], [3.82, 5.09, 20.81], [0.4, 9.32, 22.06], [2.15, 0.87, 22.06], [4.73, 3.5, 22.3], [2.91, 6.69, 22.3], [0.43, 6.78, 24.97], [2.22, 3.57, 24.94], [4.66, 0.93, 25.16], [2.95, 9.35, 25.23], [1.3, 5.15, 26.43], [3.61, 2.62, 26.62], [4.11, 7.66, 26.57], [1.28, 0.05, 26.83], [4.72, 4.28, 28.04], [2.98, 6.03, 28.03], [0.33, 8.69, 28.34], [2.16, 1.7, 28.29], [9.83, 1.58, 7.08], [7.99, 8.61, 7.07], [5.49, 5.96, 7.35], [7.24, 4.23, 7.35], [8.91, 10.19, 8.56], [6.61, 7.64, 8.75], [6.12, 2.56, 8.75], [8.91, 5.1, 8.95], [5.5, 9.31, 10.16], [7.24, 0.88, 10.15], [9.81, 3.49, 10.43], [8.02, 6.7, 10.43], [5.46, 6.69, 13.05], [7.27, 3.5, 13.05], [9.78, 0.87, 13.29], [8.04, 9.32, 13.29], [6.36, 5.09, 14.54], [8.69, 2.55, 14.71], [9.13, 7.64, 14.71], [6.36, 0.0, 14.89], [9.78, 4.22, 16.14], [8.04, 5.97, 16.14], [5.46, 8.6, 16.38], [7.27, 1.59, 16.38], [9.82, 1.59, 18.97], [8.0, 8.6, 18.97], [5.49, 5.97, 19.21], [7.24, 4.22, 19.21], [8.91, 0.0, 20.46], [6.59, 7.64, 20.64], [6.14, 2.55, 20.64], [8.91, 5.09, 20.81], [5.49, 9.32, 22.06], [7.24, 0.87, 22.06], [9.82, 3.5, 22.3], [8.0, 6.69, 22.3], [5.42, 6.64, 24.87], [7.22, 3.49, 24.92], [9.83, 0.92, 25.19], [8.1, 9.35, 25.14], [6.37, 5.12, 26.4], [8.68, 2.59, 26.57], [9.16, 7.69, 26.63], [6.39, 0.04, 26.67], [9.81, 4.23, 27.99], [8.06, 5.98, 28.0], [5.63, 8.57, 28.13], [7.28, 1.58, 28.22], [6.7, 3.77, 50.53], [8.35, 8.87, 50.52], [4.98, 3.78, 49.36], [2.42, 1.22, 48.8], [7.53, 1.22, 48.81], [4.97, 8.88, 48.03], [4.98, 0.47, 46.93], [10.07, 2.01, 46.93], [6.76, 3.79, 46.58], [8.29, 8.88, 46.59], [4.98, 3.8, 45.49], [2.44, 1.24, 44.7], [7.53, 1.24, 44.7], [4.98, 8.88, 43.85], [5.0, 0.5, 42.77], [10.05, 1.99, 42.76], [6.77, 3.77, 42.58], [8.27, 8.9, 42.58], [4.97, 3.8, 41.49], [2.44, 1.24, 40.65], [7.53, 1.24, 40.65], [4.98, 8.88, 39.8], [5.0, 0.5, 38.72], [10.05, 1.99, 38.71], [6.77, 3.77, 38.54], [8.27, 8.9, 38.54], [4.97, 3.8, 37.45], [2.44, 1.24, 36.6], [7.53, 1.24, 36.61], [4.99, 8.83, 35.92], [4.93, 0.42, 34.81], [10.02, 2.06, 34.79], [6.72, 3.78, 34.25], [8.28, 8.98, 34.27], [4.94, 3.75, 33.17], [1.82, 1.34, 32.36], [6.9, 1.12, 32.37], [4.92, 8.76, 32.05], [4.33, 0.16, 30.86], [9.43, 2.27, 30.82], [1.61, 8.87, 50.53], [3.26, 3.77, 50.52], [10.07, 8.88, 49.36], [7.52, 6.32, 48.8], [2.44, 6.32, 48.81], [10.07, 3.79, 48.03], [10.07, 5.57, 46.93], [4.97, 7.11, 46.93], [1.67, 8.88, 46.58], [3.19, 3.78, 46.59], [10.07, 8.89, 45.49], [7.53, 6.34, 44.7], [2.44, 6.34, 44.7], [10.07, 3.79, 43.85], [10.09, 5.59, 42.77], [4.96, 7.08, 42.76], [1.68, 8.87, 42.58], [3.18, 3.81, 42.58], [10.07, 8.89, 41.49], [7.53, 6.34, 40.65], [2.44, 6.34, 40.65], [10.07, 3.79, 39.8], [10.09, 5.59, 38.72], [4.96, 7.08, 38.71], [1.68, 8.87, 38.54], [3.18, 3.81, 38.54], [10.07, 8.89, 37.45], [7.53, 6.34, 36.6], [2.44, 6.34, 36.61], [10.09, 3.83, 35.9], [10.13, 5.61, 34.78], [5.04, 7.06, 34.81], [1.64, 8.89, 34.29], [3.18, 3.67, 34.29], [10.06, 8.91, 33.19], [7.94, 6.28, 32.47], [2.81, 6.38, 32.54], [10.03, 3.9, 31.97], [0.31, 5.58, 30.83], [5.32, 7.05, 30.93]], "relaxed_positions_A": [[4.74, 1.58, 7.08], [2.9, 8.61, 7.07], [0.4, 5.96, 7.35], [2.15, 4.23, 7.35], [3.82, 10.19, 8.56], [1.52, 7.64, 8.75], [1.03, 2.56, 8.75], [3.82, 5.1, 8.95], [0.41, 9.31, 10.16], [2.15, 0.88, 10.15], [4.72, 3.49, 10.43], [2.92, 6.7, 10.43], [0.36, 6.69, 13.05], [2.18, 3.5, 13.05], [4.69, 0.87, 13.29], [2.95, 9.32, 13.29], [1.27, 5.09, 14.54], [3.6, 2.55, 14.71], [4.04, 7.64, 14.71], [1.27, 0.0, 14.89], [4.69, 4.22, 16.14], [2.95, 5.97, 16.14], [0.36, 8.6, 16.38], [2.18, 1.59, 16.38], [4.73, 1.59, 18.97], [2.91, 8.6, 18.97], [0.4, 5.97, 19.21], [2.15, 4.22, 19.21], [3.82, 0.0, 20.46], [1.5, 7.64, 20.64], [1.05, 2.55, 20.64], [3.82, 5.09, 20.81], [0.4, 9.32, 22.06], [2.15, 0.87, 22.06], [4.73, 3.5, 22.3], [2.91, 6.69, 22.3], [0.4, 6.78, 24.97], [2.23, 3.57, 24.93], [4.66, 0.92, 25.16], [2.93, 9.35, 25.22], [1.29, 5.14, 26.42], [3.62, 2.61, 26.61], [4.08, 7.65, 26.56], [1.28, 0.04, 26.84], [4.71, 4.28, 28.04], [2.97, 6.02, 28.02], [0.33, 8.66, 28.34], [2.16, 1.71, 28.27], [9.83, 1.58, 7.08], [7.99, 8.61, 7.07], [5.49, 5.96, 7.35], [7.24, 4.23, 7.35], [8.91, 10.19, 8.56], [6.61, 7.64, 8.75], [6.12, 2.56, 8.75], [8.91, 5.1, 8.95], [5.5, 9.31, 10.16], [7.24, 0.88, 10.15], [9.81, 3.49, 10.43], [8.02, 6.7, 10.43], [5.46, 6.69, 13.05], [7.27, 3.5, 13.05], [9.78, 0.87, 13.29], [8.04, 9.32, 13.29], [6.36, 5.09, 14.54], [8.69, 2.55, 14.71], [9.13, 7.64, 14.71], [6.36, 0.0, 14.89], [9.78, 4.22, 16.14], [8.04, 5.97, 16.14], [5.46, 8.6, 16.38], [7.27, 1.59, 16.38], [9.82, 1.59, 18.97], [8.0, 8.6, 18.97], [5.49, 5.97, 19.21], [7.24, 4.22, 19.21], [8.91, 0.0, 20.46], [6.59, 7.64, 20.64], [6.14, 2.55, 20.64], [8.91, 5.09, 20.81], [5.49, 9.32, 22.06], [7.24, 0.87, 22.06], [9.82, 3.5, 22.3], [8.0, 6.69, 22.3], [5.42, 6.64, 24.87], [7.23, 3.48, 24.92], [9.83, 0.9, 25.18], [8.1, 9.35, 25.14], [6.38, 5.12, 26.39], [8.7, 2.58, 26.56], [9.14, 7.69, 26.63], [6.38, 0.04, 26.68], [9.81, 4.23, 27.99], [8.05, 5.97, 28.0], [5.59, 8.57, 28.14], [7.29, 1.58, 28.22], [6.71, 3.77, 50.5], [8.36, 8.86, 50.5], [4.99, 3.78, 49.33], [2.43, 1.22, 48.78], [7.53, 1.22, 48.79], [4.98, 8.87, 48.0], [4.99, 0.46, 46.91], [10.07, 2.01, 46.91], [6.77, 3.78, 46.56], [8.29, 8.87, 46.57], [4.98, 3.79, 45.47], [2.44, 1.24, 44.67], [7.54, 1.23, 44.67], [4.99, 8.87, 43.83], [5.01, 0.49, 42.74], [10.05, 1.98, 42.74], [6.78, 3.77, 42.56], [8.28, 8.9, 42.56], [4.98, 3.79, 41.47], [2.44, 1.24, 40.63], [7.54, 1.23, 40.63], [4.99, 8.87, 39.78], [5.01, 0.49, 38.7], [10.05, 1.98, 38.69], [6.78, 3.77, 38.51], [8.28, 8.9, 38.51], [4.98, 3.79, 37.43], [2.44, 1.24, 36.58], [7.54, 1.23, 36.58], [5.0, 8.84, 35.91], [4.93, 0.41, 34.79], [10.02, 2.06, 34.78], [6.74, 3.76, 34.26], [8.28, 8.94, 34.29], [4.94, 3.74, 33.2], [1.86, 1.36, 32.36], [6.93, 1.1, 32.36], [4.92, 8.76, 32.07], [4.37, 0.18, 30.87], [9.48, 2.28, 30.84], [1.62, 8.86, 50.5], [3.27, 3.76, 50.5], [10.08, 8.87, 49.33], [7.52, 6.31, 48.78], [2.44, 6.31, 48.79], [10.07, 3.78, 48.0], [10.08, 5.56, 46.91], [4.98, 7.1, 46.91], [1.68, 8.88, 46.56], [3.2, 3.78, 46.57], [10.07, 8.89, 45.47], [7.53, 6.33, 44.67], [2.44, 6.33, 44.67], [10.08, 3.78, 43.83], [10.1, 5.58, 42.74], [4.96, 7.08, 42.74], [1.69, 8.86, 42.56], [3.19, 3.8, 42.56], [10.07, 8.89, 41.47], [7.53, 6.33, 40.63], [2.44, 6.33, 40.63], [10.08, 3.78, 39.78], [10.1, 5.58, 38.7], [4.96, 7.08, 38.69], [1.69, 8.86, 38.51], [3.19, 3.8, 38.51], [10.07, 8.89, 37.43], [7.53, 6.33, 36.58], [2.44, 6.33, 36.58], [10.09, 3.83, 35.89], [10.13, 5.61, 34.78], [5.05, 7.06, 34.8], [1.66, 8.92, 34.3], [3.18, 3.71, 34.31], [10.06, 8.92, 33.21], [7.92, 6.27, 32.46], [2.79, 6.4, 32.52], [10.03, 3.9, 32.01], [0.29, 5.58, 30.84], [5.31, 7.04, 30.92]], "largest_force_eV_per_A": 0.035}, "notes_on_the_results": {"warnings": ["In the slab of BaS₃, the elements' potentials have shifted from the bulk's by amounts that differ by 0.35 eV, and their mean places its edges.", "BaS₃'s bare levels, and so the dipole, are those of its partly filled plane, and may be far from a real surface's. So may the line-up, where the crystals hardly bond."]}, "run_times": ["structure search with the learned potential PET-MAD and D3 (176 atoms): 384 s on 16 vCPUs (AMD EPYC).", "r²SCAN+rVV10 potentials and edges of a bulk crystal in our DFT code, 2 runs (8 to 24 atoms): 10 to 32 s each on 16 vCPUs (Intel Xeon).", "HSE06 band edges of a bulk crystal in our DFT code (24 atoms): 33 s on 60 vCPUs (Intel Xeon).", "HSE06 band edges of a bulk crystal in our DFT code (8 atoms): 15 s on 16 vCPUs (Intel Xeon).", "r²SCAN+rVV10 relaxation of a slab in our DFT code, 3 runs (80 to 176 atoms): 63 to 511 s each on 16 vCPUs (Intel Xeon).", "r²SCAN+rVV10 single point of a slab in our DFT code, 3 runs (80 to 176 atoms): 38 to 500 s each on 16 vCPUs (Intel Xeon)."]}